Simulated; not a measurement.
{"formula": "Fr2SeF6", "space_group": "P-3m1", "property": "effective masses", "method": {"name": "r²SCAN without spin–orbit coupling or phonons, as the bare bands' conductivity masses, averaged over each edge's carriers at 300 K", "program": "The DFT code and BoltzTraP2 26.3.1"}, "notes": ["A carrier's mass is the harmonic mean over directions.", "The distance to the next band is the least at one k-point, among the states within 0.1 eV of the edge.", "Spin–orbit coupling on its heavy atoms can change the masses markedly.", "Values are capped at 50 mₑ. A heavier mass is only rough, and the interpolation's noise can make it far too light.", "The remaining notes are on the crystal's structure and ground state.", "Nearly all the compounds of Fr from which the hull is built are copies of like elements' compounds, so a missing competing phase is likelier than usual.", "The gap of a halide in r²SCAN is typically 25 to 35% too narrow, by our tests."], "caution": "Some of these results are doubtful; see the notes after them.", "values": {"electron_mass_mₑ": 1.8, "electron_masses_by_direction_mₑ": {"in the ab plane": 1.3, "along c": 5.9}, "electron_density_of_states_mass_mₑ": 2.2, "effective_density_of_conduction_states_at_300_K_per_cm3": 8.1e+19, "conduction_bottom_at": "Γ", "distance_to_the_next_conduction_band_eV": 0.53, "hole_mass_mₑ": 20, "hole_masses_by_direction_mₑ": {"in the ab plane": 15, "along c": "over 50"}, "hole_density_of_states_mass_mₑ": 24, "effective_density_of_valence_states_at_300_K_per_cm3": 2.9e+21, "valence_top_at": "K", "distance_to_the_next_valence_band_eV": 2.11}, "structure": {"cell": {"a": 6.404, "c": 5.127}, "sites": [["Fr", "2d", "1/3", "2/3", 0.2982], ["Se", "1a", 0, 0, 0], ["F", "6i", 0.1466, 0.8534, 0.7889]], "relaxed_in": "r²SCAN", "starting_structure": "a guess, made by putting other elements into another crystal's structure, with its cell estimated from like compounds, by learned potentials and a fit to DFT's volumes"}, "ground_state": {"method": "r²SCAN", "program": "dft", "energy_above_hull_meV_per_atom": 0, "magnetic_order": "none"}, "notes_on_the_results": {"notes": ["Holes, whose edge lies at K: 14.7 mₑ in the ab plane and 67 along c, with a harmonic mean of 19.9. Their density-of-states mass, with all bands and valleys, is 23.9 mₑ. At the edge's own wavevector, the next band lies 2.29 eV lower. Among the states within 0.1 eV of the edge, that vertical distance falls to about 2.11 eV."], "on_the_method": {"known_error": "We have no test on bands as narrow as its holes', whose masses depend strongly on the functional, and whose real carriers often hop as small polarons, while in our tests the electrons' masses of 12 semiconductors were 8% off HSE06's."}}, "run_times": {"this_property": ["r²SCAN single point with band energies, 2 runs (9 atoms, 60 k-points): 11 s (bands at 26 k-points) and 15 s (bands at 51 k-points) on 4 vCPUs (Intel Xeon).", "r²SCAN single point with band energies, 3 runs (9 atoms, 60 k-points): from 4 s (bands at 166 k-points) to 21 s (bands at 320 k-points) on 16 vCPUs, summing to 45 s.", "BoltzTraP2, band interpolation and Boltzmann transport (9 atoms, 2 bands, 203 irreducible k-points): 4 s on 4 vCPUs (Intel Xeon).", "Together these used 14 vCPU-minutes."]}}